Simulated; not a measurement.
{"series": "Wet etching by water, helped by NH₃, with 3 further water molecules: M(OH)₃–OM(OH)₃", "what_changes": "the element M", "about": "These values are gathered from the members' own records, and the series may have further members that aren't given here. A pair of members is compared in the methods that have both. The methods disagree on it if two put it in opposite orders, each by more than any stated margin, and it's otherwise too close to tell if one is within that margin. Signs are counted likewise. A percentage is null where the mean size is within the margin. Agreement between methods doesn't show that they're right.", "quantities": [{"quantity": "the free-energy barrier at 25 °C, in kJ/mol, as the largest rise from the separate reactants, their complex or an intermediate", "methods_and_checks": ["Each cluster is a free molecule, whose name gives the bond that breaks after a dash, or as atoms 1 and 2 of its SMILES, and one step's rate isn't a film's etch rate. The functionals' values are def2-TZVPD single points by PySCF 2.15.1, in SMD water unless another continuum is named, on B3LYP-D4's structures, which a learned potential proposed, and with B3LYP-D4's vibrations. Any CCSD(T) is Psi4 1.11's DLPNO, with MP2's correction to the basis limit and ωB97M-V's solvation. The separate reactants are the cluster alone, and the etchant with its waters, each at 1 mol/L but for water, which is pure. Every method's barrier is along the path whose top is the lowest found by ωB97M-V, though it may start from a minimum beside that path, and every method's highest free energy is on that same path, which needn't be the lowest by the other methods. These calculations missed their check against measurements. ωB97M-V's barriers are 13 kJ/mol (17%) off on average for molecules in water, and order 49 of 53 clearly different pairs rightly, but its differences are about as far off as the measured ones are large. Against films' etch rates it's 27 kJ/mol (30%) off for Si, Ge and their compounds, and 44 (54%) too low for metals' oxides. It orders only 24 of 35 clear pairs of films rightly, and wrongly makes nitride faster than silica in dilute HF, and Ge slower than Si in H₂O₂.", "Water's own path also runs in such a bath, so a barrier above water's doesn't mean that this etchant slows the step.", {"for": ["Sn(OH)₃–OSn(OH)₃", "Ti(OH)₃–OTi(OH)₃", "Zr(OH)₃–OZr(OH)₃", "Hf(OH)₃–OHf(OH)₃"], "about": "A metal starts with at most four neighbours here, fewer than it has in many solids, and so may react far more easily than its film. Its levels include its uptake of water, which is taken to be fast, so they aren't like for like with a nonmetal's. It can take up only the case's own few waters, which it shares with any second metal, so it may still have too few."}], "members": [{"member": "Si(OH)₃–OSi(OH)₃", "note": "Associative.", "ωB97M-V": 53.9, "PBE0-D3(BJ)": 61.0, "r²SCAN-D4": 60.7, "LC-ωPBE-D3(BJ)": 56.8, "ωB97M-V in C-PCM": 55.7}, {"member": "Ge(OH)₃–OGe(OH)₃", "note": "Associative.", "ωB97M-V": 32.5, "PBE0-D3(BJ)": 31.1, "r²SCAN-D4": 28.0, "LC-ωPBE-D3(BJ)": 36.0, "ωB97M-V in C-PCM": 35.1}, {"member": "Sn(OH)₃–OSn(OH)₃", "note": "Hydrolysis.", "ωB97M-V": 47.2, "PBE0-D3(BJ)": 44.6, "r²SCAN-D4": 48.1, "LC-ωPBE-D3(BJ)": 48.0, "ωB97M-V in C-PCM": 45.9}, {"member": "Ti(OH)₃–OTi(OH)₃", "note": "Hydrolysis. Its record lists a doubt.", "ωB97M-V": 29.1, "PBE0-D3(BJ)": 50.5, "r²SCAN-D4": 33.9, "LC-ωPBE-D3(BJ)": 38.1, "ωB97M-V in C-PCM": 22.6}, {"member": "Zr(OH)₃–OZr(OH)₃", "note": "Hydrolysis. Its record lists a doubt.", "ωB97M-V": 46.7, "PBE0-D3(BJ)": 38.6, "r²SCAN-D4": 40.1, "LC-ωPBE-D3(BJ)": 46.0, "ωB97M-V in C-PCM": 55.9}, {"member": "Hf(OH)₃–OHf(OH)₃", "note": "Hydrolysis.", "ωB97M-V": 58.7, "PBE0-D3(BJ)": 52.5, "r²SCAN-D4": 53.6, "LC-ωPBE-D3(BJ)": 58.8, "ωB97M-V in C-PCM": 69.4}], "agreement": {"margin": 4.0, "all methods": {"on_each_member's_sign": {"agree": 6, "disagree": 0}, "on_each_pair's_order": {"agree": 8, "disagree": 5, "too_close_to_tell": 2}}, "PBE0-D3(BJ) against ωB97M-V": {"on_each_member's_sign": {"agree": 6, "disagree": 0}, "on_each_pair's_order": {"agree": 9, "disagree": 3, "too_close_to_tell": 3}, "mean_difference": 1.7, "mean_absolute_difference_as_percent_of_the_mean_size": 17.5, "mean_absolute_difference_in_changes_between_members_as_percent_of_their_mean_size": 88.7}, "r²SCAN-D4 against ωB97M-V": {"on_each_member's_sign": {"agree": 6, "disagree": 0}, "on_each_pair's_order": {"agree": 12, "disagree": 1, "too_close_to_tell": 2}, "mean_difference": -0.617, "mean_absolute_difference_as_percent_of_the_mean_size": 10.7, "mean_absolute_difference_in_changes_between_members_as_percent_of_their_mean_size": 48.0}, "LC-ωPBE-D3(BJ) against ωB97M-V": {"on_each_member's_sign": {"agree": 6, "disagree": 0}, "on_each_pair's_order": {"agree": 12, "disagree": 0, "too_close_to_tell": 3}, "mean_difference": 2.6, "mean_absolute_difference_as_percent_of_the_mean_size": 6.3, "mean_absolute_difference_in_changes_between_members_as_percent_of_their_mean_size": 28.6}, "ωB97M-V in C-PCM against ωB97M-V": {"on_each_member's_sign": {"agree": 6, "disagree": 0}, "on_each_pair's_order": {"agree": 12, "disagree": 0, "too_close_to_tell": 3}, "mean_difference": 2.75, "mean_absolute_difference_as_percent_of_the_mean_size": 12.0, "mean_absolute_difference_in_changes_between_members_as_percent_of_their_mean_size": 55.6}}}, {"quantity": "the path's highest free energy above the separate reactants at 25 °C, in kJ/mol", "methods_and_checks": ["Each cluster is a free molecule, whose name gives the bond that breaks after a dash, or as atoms 1 and 2 of its SMILES, and one step's rate isn't a film's etch rate. The functionals' values are def2-TZVPD single points by PySCF 2.15.1, in SMD water unless another continuum is named, on B3LYP-D4's structures, which a learned potential proposed, and with B3LYP-D4's vibrations. Any CCSD(T) is Psi4 1.11's DLPNO, with MP2's correction to the basis limit and ωB97M-V's solvation. The separate reactants are the cluster alone, and the etchant with its waters, each at 1 mol/L but for water, which is pure. Every method's barrier is along the path whose top is the lowest found by ωB97M-V, though it may start from a minimum beside that path, and every method's highest free energy is on that same path, which needn't be the lowest by the other methods. These calculations missed their check against measurements. ωB97M-V's barriers are 13 kJ/mol (17%) off on average for molecules in water, and order 49 of 53 clearly different pairs rightly, but its differences are about as far off as the measured ones are large. Against films' etch rates it's 27 kJ/mol (30%) off for Si, Ge and their compounds, and 44 (54%) too low for metals' oxides. It orders only 24 of 35 clear pairs of films rightly, and wrongly makes nitride faster than silica in dilute HF, and Ge slower than Si in H₂O₂.", "Water's own path also runs in such a bath, so a barrier above water's doesn't mean that this etchant slows the step.", {"for": ["Sn(OH)₃–OSn(OH)₃", "Ti(OH)₃–OTi(OH)₃", "Zr(OH)₃–OZr(OH)₃", "Hf(OH)₃–OHf(OH)₃"], "about": "A metal starts with at most four neighbours here, fewer than it has in many solids, and so may react far more easily than its film. Its levels include its uptake of water, which is taken to be fast, so they aren't like for like with a nonmetal's. It can take up only the case's own few waters, which it shares with any second metal, so it may still have too few."}], "members": [{"member": "Si(OH)₃–OSi(OH)₃", "ωB97M-V": 53.9, "PBE0-D3(BJ)": 50.7, "r²SCAN-D4": 44.5, "LC-ωPBE-D3(BJ)": 55.6, "ωB97M-V in C-PCM": 55.7}, {"member": "Ge(OH)₃–OGe(OH)₃", "ωB97M-V": 32.5, "PBE0-D3(BJ)": 29.5, "r²SCAN-D4": 18.2, "LC-ωPBE-D3(BJ)": 36.0, "ωB97M-V in C-PCM": 31.4}, {"member": "Sn(OH)₃–OSn(OH)₃", "ωB97M-V": -78.9, "PBE0-D3(BJ)": -64.2, "r²SCAN-D4": -94.7, "LC-ωPBE-D3(BJ)": -77.1, "ωB97M-V in C-PCM": -88.2}, {"member": "Ti(OH)₃–OTi(OH)₃", "ωB97M-V": 23.2, "PBE0-D3(BJ)": 33.5, "r²SCAN-D4": 15.8, "LC-ωPBE-D3(BJ)": 26.8, "ωB97M-V in C-PCM": 18.7}, {"member": "Zr(OH)₃–OZr(OH)₃", "ωB97M-V": -48.3, "PBE0-D3(BJ)": -29.1, "r²SCAN-D4": -51.6, "LC-ωPBE-D3(BJ)": -48.3, "ωB97M-V in C-PCM": -86.9}, {"member": "Hf(OH)₃–OHf(OH)₃", "ωB97M-V": -70.2, "PBE0-D3(BJ)": -48.4, "r²SCAN-D4": -69.9, "LC-ωPBE-D3(BJ)": -70.2, "ωB97M-V in C-PCM": -109.3}], "agreement": {"margin": 4.0, "all methods": {"on_each_member's_sign": {"agree": 6, "disagree": 0}, "on_each_pair's_order": {"agree": 12, "disagree": 1, "too_close_to_tell": 2}}, "PBE0-D3(BJ) against ωB97M-V": {"on_each_member's_sign": {"agree": 6, "disagree": 0}, "on_each_pair's_order": {"agree": 14, "disagree": 0, "too_close_to_tell": 1}, "mean_difference": 9.97, "mean_absolute_difference_as_percent_of_the_mean_size": 23.5, "mean_absolute_difference_in_changes_between_members_as_percent_of_their_mean_size": 18.8}, "r²SCAN-D4 against ωB97M-V": {"on_each_member's_sign": {"agree": 6, "disagree": 0}, "on_each_pair's_order": {"agree": 14, "disagree": 0, "too_close_to_tell": 1}, "mean_difference": -8.32, "mean_absolute_difference_as_percent_of_the_mean_size": 16.4, "mean_absolute_difference_in_changes_between_members_as_percent_of_their_mean_size": 11.1}, "LC-ωPBE-D3(BJ) against ωB97M-V": {"on_each_member's_sign": {"agree": 6, "disagree": 0}, "on_each_pair's_order": {"agree": 15, "disagree": 0}, "mean_difference": 1.77, "mean_absolute_difference_as_percent_of_the_mean_size": 3.5, "mean_absolute_difference_in_changes_between_members_as_percent_of_their_mean_size": 2.7}, "ωB97M-V in C-PCM against ωB97M-V": {"on_each_member's_sign": {"agree": 6, "disagree": 0}, "on_each_pair's_order": {"agree": 13, "disagree": 1, "too_close_to_tell": 1}, "mean_difference": -15.1, "mean_absolute_difference_as_percent_of_the_mean_size": 30.7, "mean_absolute_difference_in_changes_between_members_as_percent_of_their_mean_size": 30.8}}}]}